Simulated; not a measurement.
{"formula": "Cu2CrSe4", "space_group": "I-42m", "property": "second-order optical susceptibility", "method": {"name": "r²SCAN perturbation theory to third order, for the electrons at low frequency with the ions held, on the structure from r²SCAN+rVV10", "program": "The DFT code, with our own scripts for the figures over directions", "known_error": "The error of these figures isn't known, since our tests against measurement counted no such run."}, "notes": ["The response has local fields but no excitons, and keeps r²SCAN's own gap, which is about 0.4 eV on its k-mesh, though a mesh can miss the band edges.", "Copper's filled 3d levels lie too high in r²SCAN, which often makes the gap far too narrow, so the electrons' response may be several times too large.", "A direction in square brackets is a lattice vector's.", "The remaining notes are on the crystal's structure and ground state.", "r²SCAN+rVV10 puts Cu's and Ag's filled d levels too high, so such a compound's gap is typically 0.6 to 1.1 eV too narrow, and can close."], "caution": "Some of these results are doubtful; see the notes after them.", "values": {"powder_d_pm_per_V": null, "largest_d_with_pump_and_harmonic_polarised_alike_pm_per_V": null}, "structure": {"cell": {"a": 5.379, "c": 10.548}, "sites": [["Cu", "4c", 0, 0.5, 0], ["Cr", "2a", 0, 0, 0], ["Se", "8i", 0.2344, 0.2344, 0.132]], "relaxed_in": "r²SCAN+rVV10", "starting_structure": "a guess, made by putting other elements into another crystal's structure, and relaxing or resizing it with learned potentials"}, "ground_state": {"method": "r²SCAN+rVV10", "program": "dft", "energy_above_hull_meV_per_atom": 144, "magnetic_order": "none"}, "notes_on_the_results": {"notes": ["This run failed a check, so its figures are only in these notes, as calculated, and aren't given as values. In r²SCAN+rVV10 the gap is only 0.22 eV, under our limit of 0.3 eV, below which a response of third order may be far off. In r²SCAN+rVV10 the least direct gap is only 0.48 eV, under our limit of 0.7 eV, below which a response of third order depends strongly on the gap, and may not be converged.", "d = χ⁽²⁾/2 in pm/V, with x, y and z along a, b and c: d₁₄ = +219, and symmetry gives the rest.", "Kurtz and Perry's root mean square over orientations, as for a powder, is 185 pm/V. With the pump and its harmonic polarised alike, d reaches 252 pm/V, along [221].", "The electrons' refractive index at low frequency is 3.451 for light polarised across c and 3.055 along it. Miller's ratio, the powder's d over the cube of the mean susceptibility of 10.1, is 0.182 pm/V. The run bounds its own numerical error at 0.32 pm/V in an entry of d."]}, "run_times": {"this_property": ["r²SCAN DFPT Raman tensors and χ⁽²⁾ with their ground state (7 atoms, 5×5×5 k-mesh, 9×9×9 k-mesh for the density and further k-points of its own for the field's response): 1.9 min on 16 vCPUs (AMD EPYC)."]}}